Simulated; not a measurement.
{"series": "The size of Sc on a site of Ga in crystals with a gap, at the charge 0", "what_changes": "the host", "about": "These values are gathered from the members' own records, and the series may have further members that aren't given here. A pair of members is compared in the methods that have both. The methods disagree on it if two put it in opposite orders, each by more than any stated margin, and it's otherwise too close to tell if one is within that margin. Signs are counted likewise. A percentage is null where the mean size is within the margin. Agreement between methods doesn't show that they're right.", "quantities": [{"quantity": "the relaxation volume, in Å³", "methods_and_checks": ["Plane-wave PAW DFT, from supercells' stresses, with each method on its own lattice. Against measurements, and as a share of their mean size, HSE06 missed the volumes of 12 dopants in Si, Ge, GaAs and diamond by 20% on average, the pressure shifts of 16 levels in Si, Ge, GaAs and InP by 19%, and the traceless dipoles of 6 defects in Si and diamond by 26%, with every clear sign right. Most of those levels' shifts are largely the band's own. No other host was checked, and so no oxide or nitride."], "members": [{"member": "In0.5Ga0.5As ordered in (001) planes", "HSE06": 11.4, "DD-r²SCAN": 11.6, "r²SCAN": 11.4}, {"member": "crystalline InGaZnO4 with Ga and Zn ordered", "HSE06": 6.1, "DD-r²SCAN": 6.3, "r²SCAN": 6.0}, {"member": "wurtzite GaN", "HSE06": 5.6, "DD-r²SCAN": 5.7, "r²SCAN": 5.6}, {"member": "zinc-blende GaAs", "HSE06": 11.8, "DD-r²SCAN": 12.0, "r²SCAN": 12.0}, {"member": "zinc-blende GaP", "HSE06": 11.5, "DD-r²SCAN": 11.8, "r²SCAN": 11.8}, {"member": "zinc-blende GaSb", "HSE06": 15.2, "DD-r²SCAN": 15.5, "r²SCAN": 15.4}, {"member": "β-Ga2O3", "HSE06": 6.1, "DD-r²SCAN": 6.3, "r²SCAN": 6.1}], "agreement": {"margin": 0.7, "all methods": {"on_each_member's_sign": {"agree": 7, "disagree": 0}, "on_each_pair's_order": {"agree": 15, "disagree": 0, "too_close_to_tell": 6}}, "DD-r²SCAN against HSE06": {"on_each_member's_sign": {"agree": 7, "disagree": 0}, "on_each_pair's_order": {"agree": 15, "disagree": 0, "too_close_to_tell": 6}, "mean_difference": 0.214, "mean_absolute_difference_as_percent_of_the_mean_size": 2.2, "mean_absolute_difference_in_changes_between_members_as_percent_of_their_mean_size": 1.8}, "r²SCAN against HSE06": {"on_each_member's_sign": {"agree": 7, "disagree": 0}, "on_each_pair's_order": {"agree": 15, "disagree": 0, "too_close_to_tell": 6}, "mean_difference": 0.0857, "mean_absolute_difference_as_percent_of_the_mean_size": 1.2, "mean_absolute_difference_in_changes_between_members_as_percent_of_their_mean_size": 3.9}}}]}